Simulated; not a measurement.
{"series": "Adsorption of the hydrides of Si, P, S and Cl on fluorinated hexagonal La₂O₃(0001), with 15.0 F per nm²", "what_changes": "the element", "about": "These values are gathered from the members' own records, and the series may have further members that aren't given here. A pair of members is compared in the methods that have both. The methods disagree on it if two put it in opposite orders, each by more than any stated margin, and it's otherwise too close to tell if one is within that margin. Signs are counted likewise. A percentage is null where the mean size is within the margin. Agreement between methods doesn't show that they're right.", "quantities": [{"quantity": "adsorption energy, in eV", "methods_and_checks": ["Plane-wave PAW DFT, with one adsorbate in a periodic slab's cell. A learned potential proposed the poses, r²SCAN+rVV10 relaxed the best, and the other functionals took its lowest structure, which they relaxed again on metals and left as it was elsewhere, so another form may be lower in them. Each value is for the lowest structure found in which the adsorbate stays whole, counted from the clean slab and the free adsorbate, and is negative for binding. A member that reacted in every start, or in effect in its lowest structure, is missing. Reactions weren't searched for and no barrier was calculated, so a member with no remark on a lower product may be only metastable too. Members can also differ in their cell, as each one's coverage shows, and unlike surfaces in their slab's thickness and in how fully they're ended."], "members": [{"member": "SiH4", "note": "0.8 per nm²; H partly bonded to the surface's La at 2.76 Å; counted from a metastable form of the clean slab; its class is unchecked against measurements", "r²SCAN+rVV10": -0.31, "rev-vdW-DF2": -0.24, "RPBE-D3": -0.23, "HSE06-D3": -0.39, "ωB97M-V": -0.33}, {"member": "PH3", "note": "0.8 per nm²; P bonded to the surface's La at 3.24 Å; counted from a metastable form of the clean slab; its class is unchecked against measurements", "r²SCAN+rVV10": -0.46, "rev-vdW-DF2": -0.41, "RPBE-D3": -0.37, "HSE06-D3": -0.54, "ωB97M-V": -0.46}, {"member": "H2S", "note": "0.8 per nm²; S bonded to the surface's La at 3.18 Å; counted from a metastable form of the clean slab; its class is unchecked against measurements", "r²SCAN+rVV10": -0.52, "rev-vdW-DF2": -0.45, "RPBE-D3": -0.41, "HSE06-D3": -0.55, "ωB97M-V": -0.51}, {"member": "HCl", "note": "0.8 per nm²; Cl bonded to the surface's La at 3.17 Å, hydrogen-bonded; counted from a metastable form of the clean slab; the search also met a lower product of a reaction, at -0.58 eV in r²SCAN+rVV10; its class is unchecked against measurements", "r²SCAN+rVV10": -0.43, "rev-vdW-DF2": -0.35, "RPBE-D3": -0.27, "HSE06-D3": -0.42, "ωB97M-V": -0.39}], "agreement": {"margin": 0.05, "all methods": {"on_each_member's_sign": {"agree": 4, "disagree": 0}, "on_each_pair's_order": {"agree": 3, "disagree": 0, "too_close_to_tell": 3}}, "rev-vdW-DF2 against r²SCAN+rVV10": {"on_each_member's_sign": {"agree": 4, "disagree": 0}, "on_each_pair's_order": {"agree": 4, "disagree": 0, "too_close_to_tell": 2}, "mean_difference": 0.0675, "mean_absolute_difference_as_percent_of_the_mean_size": 15.7, "mean_absolute_difference_in_changes_between_members_as_percent_of_their_mean_size": 13.6}, "RPBE-D3 against r²SCAN+rVV10": {"on_each_member's_sign": {"agree": 4, "disagree": 0}, "on_each_pair's_order": {"agree": 3, "disagree": 0, "too_close_to_tell": 3}, "mean_difference": 0.11, "mean_absolute_difference_as_percent_of_the_mean_size": 25.6, "mean_absolute_difference_in_changes_between_members_as_percent_of_their_mean_size": 39.4}, "HSE06-D3 against r²SCAN+rVV10": {"on_each_member's_sign": {"agree": 4, "disagree": 0}, "on_each_pair's_order": {"agree": 3, "disagree": 0, "too_close_to_tell": 3}, "mean_difference": -0.045, "mean_absolute_difference_as_percent_of_the_mean_size": 11.6, "mean_absolute_difference_in_changes_between_members_as_percent_of_their_mean_size": 48.5}, "ωB97M-V against r²SCAN+rVV10": {"on_each_member's_sign": {"agree": 4, "disagree": 0}, "on_each_pair's_order": {"agree": 4, "disagree": 0, "too_close_to_tell": 2}, "mean_difference": 0.0075, "mean_absolute_difference_as_percent_of_the_mean_size": 4.1, "mean_absolute_difference_in_changes_between_members_as_percent_of_their_mean_size": 28.8}}}]}